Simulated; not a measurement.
{"material": "F-43m SiC(110) on P-1 Mg₂V₂O₇(001)", "family": "junctions of semiconductors and insulators", "design": {"substrate": "Mg2V2O7", "film": "SiC", "fit": 1}, "method": "One abrupt interface between two stoichiometric slabs in vacuum, at 0 K, with the film strained to the substrate. Each crystal was relaxed beforehand in r²SCAN+rVV10 in VASP. The learned potential PET-MAD ranked its faces and endings, and with D3 chose the arrangement, and but for a ferromagnet set the film's thinning and inner displacements and each slab's far face, which DFT holds as they are. r²SCAN+rVV10 in our DFT code (PAW, 480 eV, dipole correction) relaxed up to 6 Å on each side of the interface, and the same atoms of each slab alone, for up to three pairs of endings. The values are those of the pair with the highest work of separation less what its two cuts cost in the potential. Band edges are those of the unstrained bulk crystals in HSE06, plus any spin–orbit shift from r²SCAN in VASP, lined up by the atoms' potentials in each slab's middle, and followed to the interface along any field there.", "check_against_measurements": {"summary": "The valence offsets were compared with published measurements on 103 pairs, whatever face was measured, and the conduction offsets on 40, many of them derived from measured gaps. They were 0.91 and 0.93 eV off (root mean square). Half of the valence offsets were within 0.38 eV, but 19 missed by over 1 eV, and the worst by 3.9 eV. Sorted afterwards, those with a face that is said to be made neutral by a partly filled plane, or with a warning of a field, did no better than predicting no change, and those with a gap of over 6 eV were about 1.2 eV off. The work and the dipole are unchecked. About a fifth of the library was added after this comparison: most of its magnets, ordered alloys and semimetals, every crystal of over 24 atoms, and those with Pr, Nd or a noble gas.", "properties": {"valence offset": {"bar": "missed, with a mean error in a change of 0.92 eV, against a bar of 0.35 and 1.76 for predicting no change", "least_change_taken_as_resolved": "0.95 eV"}, "conduction offset": {"bar": "missed, with a mean error in a change of 0.70 eV, against a bar of 0.35 and 1.42 for predicting no change", "least_change_taken_as_resolved": "0.95 eV"}}}, "known_limit": "Our DFT code often warns that a k-mesh, which is shifted off Γ, lacks the crystal's symmetry. For 107 bulk crystals with that warning, the HSE06 gaps were within 0.1 eV of VASP's. Its effect on the slabs is untested.", "warnings": ["Nothing tests whether the two crystals would react, or whether this interface could be grown. Other faces, endings or oxygen contents can give very different values."], "caution": "Some of these results are doubtful; see the notes after them.", "substrate": {"formula": "Mg2V2O7", "space_group": "P-1", "lattice_lengths_A": [4.923, 5.367, 10.513], "face": "(001)", "cells_in_the_ending": 1, "outer_planes_before_relaxing": "O₂, Mg at 0.4 Å, V at 0.9 Å, O₂ at 1.8 Å", "hse06_gap_eV": 4.22, "spin_orbit_coupling_included": false, "bare_ionisation_energy_eV": 8.21, "bare_electron_affinity_eV": 3.99}, "film": {"formula": "SiC", "space_group": "F-43m", "lattice_lengths_A": [4.35, 4.35, 4.35], "face": "(110)", "cells_in_the_ending": 1, "outer_planes_before_relaxing": "SiC, SiC at 1.5 Å", "hse06_gap_eV": 2.22, "spin_orbit_coupling_included": false, "bare_ionisation_energy_eV": 6.62, "bare_electron_affinity_eV": 4.4}, "fit": "4 cells of SiC(110) on 2 of Mg₂V₂O₇(001), with [1-1-2] along [010], in 52.3 Å² and 184 atoms; the film is strained by +1.4% and −3.7% in the plane and −0.1% along its normal", "values": {"valence_offset_eV": 2.42, "conduction_offset_eV": 0.42, "work_of_separation_J_per_m2": 2.47, "shortest_distance_across_A": 1.67, "interface_dipole_eV": 0.84, "alignment": "staggered (type II), with the lower conduction edge in Mg₂V₂O₇ and the higher valence edge in SiC"}, "standard_errors": {}, "definitions": {"valence_offset_eV": "The film's valence edge less the substrate's.", "conduction_offset_eV": "The film's conduction edge less the substrate's.", "work_of_separation_J_per_m2": "The energy to part the interface into two relaxed slabs, with the film still strained.", "shortest_distance_across_A": "The shortest distance between an atom of the substrate and one of the film.", "interface_dipole_eV": "How far joining raises the film's levels against the substrate's, from where a common vacuum level puts them."}, "search": ["the learned potential PET-MAD, with D3's dispersion, relaxed 32 placings, and has a work of separation of 2.60 J/m² for this one", "Mg₂V₂O₇ ends, before relaxing and in one cell of its face, in O₂, Mg at 0.4 Å, V at 0.9 Å, O₂ at 1.8 Å", "SiC ends, before relaxing and in one cell of its face, in SiC, SiC at 1.5 Å"], "other_endings": [], "bonding": "shortest distance across 1.67 Å (Si–O, the film's atom first); contacts within 1.17 times their covalent radii and 0.7 Å of both atoms' shortest: Si–O 7.7 per nm² at 1.67–1.73 Å, C–V 3.8 per nm² at 1.99–2.06 Å, C–Mg 1.9 per nm² at 2.26 Å", "structure": {"cell_A": [[-0.784, 5.309, 0.0], [-9.846, 0.0, 0.0], [0.0, 0.0, 51.2]], "symbols": "O O Mg V O O O V Mg O O O O Mg V O O O V Mg O O O O Mg V O O O V Mg O O O O Mg V O O O V Mg O O O O Mg V O O O V Mg O O O O Mg V O O O V Mg O O O O Mg V O O O V Mg O O O O Mg V O O O V Mg O O Si C Si C Si C Si C Si C Si C Si C Si C Si C Si C Si C Si C Si C Si C Si C Si C Si C Si C Si C Si C Si C Si C Si C Si C Si C Si C Si C Si C Si C Si C Si C Si C Si C Si C Si C Si C Si C Si C Si C Si C Si C Si C Si C Si C Si C Si C Si C Si C", "substrate_atoms": 88, "positions_from_the_learned_potential_A": [[-2.29, 3.11, 6.89], [-3.95, 0.85, 7.16], [-0.89, 4.48, 7.47], [-3.37, 2.27, 7.85], [-4.64, 3.26, 8.43], [-2.04, 5.15, 8.84], [-2.68, 2.03, 9.52], [-1.72, 0.67, 10.17], [-4.19, 3.04, 10.66], [-0.33, 1.28, 10.94], [-3.45, 4.9, 11.1], [-0.74, 3.85, 11.93], [-3.01, 2.14, 12.18], [-4.08, 0.38, 12.39], [-1.66, 2.86, 12.96], [-0.61, 1.56, 13.65], [-2.16, 3.76, 14.23], [-4.54, 5.25, 14.4], [-4.84, 1.02, 15.2], [-3.36, 4.24, 15.71], [-4.05, 2.35, 15.88], [-1.34, 0.57, 16.13], [-4.69, 5.25, 16.97], [-1.98, 3.48, 17.22], [-2.67, 1.58, 17.39], [-1.19, 4.8, 17.9], [-1.49, 0.57, 18.7], [-3.87, 2.06, 18.88], [-5.42, 4.26, 19.46], [-4.37, 2.97, 20.15], [-1.17, 0.13, 20.71], [-3.03, 3.67, 20.97], [-0.38, 1.91, 21.12], [-2.74, 1.03, 21.88], [-0.99, 4.69, 22.49], [-1.79, 2.74, 22.28], [-3.91, 0.43, 22.98], [-3.75, 4.94, 24.16], [-4.88, 1.71, 23.65], [-2.06, 4.54, 26.1], [-2.3, 0.79, 25.65], [-0.69, 3.53, 24.88], [-2.24, 2.15, 24.67], [-3.96, 0.61, 26.27], [-7.21, 3.11, 6.89], [-8.87, 0.85, 7.16], [-5.82, 4.48, 7.47], [-8.3, 2.27, 7.85], [-9.57, 3.26, 8.43], [-6.97, 5.15, 8.84], [-7.61, 2.03, 9.52], [-6.64, 0.67, 10.17], [-9.11, 3.04, 10.66], [-5.25, 1.28, 10.94], [-8.37, 4.9, 11.1], [-5.66, 3.85, 11.93], [-7.93, 2.14, 12.18], [-9.0, 0.38, 12.39], [-6.58, 2.86, 12.96], [-5.53, 1.56, 13.65], [-7.08, 3.76, 14.23], [-9.46, 5.25, 14.4], [-9.76, 1.02, 15.2], [-8.28, 4.24, 15.71], [-8.97, 2.35, 15.88], [-6.27, 0.57, 16.13], [-9.61, 5.25, 16.97], [-6.9, 3.48, 17.22], [-7.59, 1.58, 17.39], [-6.12, 4.8, 17.9], [-6.41, 0.57, 18.7], [-8.8, 2.06, 18.88], [-10.35, 4.26, 19.46], [-9.3, 2.97, 20.15], [-6.09, 0.13, 20.71], [-7.99, 3.66, 21.01], [-5.4, 1.96, 21.06], [-7.58, 1.04, 22.28], [-5.73, 4.61, 22.2], [-6.47, 2.76, 22.57], [-8.98, 0.63, 23.13], [-9.24, 5.04, 24.55], [-9.76, 2.03, 23.66], [-6.69, 3.66, 24.76], [-7.83, 4.45, 25.69], [-5.15, 2.31, 25.51], [-6.64, 1.1, 25.94], [-9.09, 3.11, 26.19], [-4.86, 2.03, 44.05], [-3.92, 0.59, 44.31], [-5.16, 4.89, 42.83], [-4.31, 3.24, 42.78], [-4.77, 2.23, 41.22], [-3.93, 0.56, 41.25], [-5.16, 4.89, 39.71], [-4.32, 3.22, 39.7], [-4.77, 2.23, 38.17], [-3.92, 0.56, 38.17], [-5.16, 4.89, 36.63], [-4.32, 3.22, 36.63], [-4.77, 2.23, 35.1], [-3.92, 0.56, 35.1], [-5.16, 4.89, 33.56], [-4.32, 3.22, 33.56], [-4.77, 2.24, 32.02], [-3.93, 0.57, 32.04], [-5.16, 4.9, 30.5], [-4.31, 3.23, 30.49], [-4.74, 2.28, 28.91], [-3.93, 0.59, 28.98], [-5.19, 4.85, 27.5], [-4.33, 3.27, 27.39], [-7.52, 3.36, 44.05], [-6.57, 1.91, 44.31], [-7.03, 0.91, 42.83], [-6.96, 4.57, 42.78], [-7.43, 3.56, 41.22], [-6.58, 1.89, 41.25], [-7.03, 0.91, 39.71], [-6.97, 4.55, 39.7], [-7.42, 3.56, 38.17], [-6.58, 1.89, 38.17], [-7.03, 0.91, 36.63], [-6.97, 4.55, 36.63], [-7.42, 3.56, 35.1], [-6.58, 1.89, 35.1], [-7.03, 0.91, 33.56], [-6.97, 4.55, 33.56], [-7.43, 3.56, 32.03], [-6.58, 1.89, 32.03], [-7.04, 0.9, 30.5], [-6.97, 4.54, 30.51], [-7.45, 3.53, 28.98], [-6.55, 1.91, 28.98], [-7.08, 0.87, 27.53], [-7.01, 4.53, 27.51], [-10.18, 4.68, 44.05], [-9.23, 3.24, 44.31], [-9.69, 2.24, 42.83], [-8.84, 0.59, 42.78], [-10.08, 4.89, 41.22], [-9.24, 3.22, 41.25], [-9.69, 2.23, 39.71], [-8.85, 0.57, 39.7], [-10.08, 4.89, 38.17], [-9.24, 3.22, 38.17], [-9.69, 2.23, 36.63], [-8.85, 0.56, 36.63], [-10.08, 4.89, 35.1], [-9.24, 3.22, 35.1], [-9.69, 2.23, 33.56], [-8.85, 0.56, 33.56], [-10.08, 4.88, 32.03], [-9.24, 3.21, 32.04], [-9.69, 2.22, 30.5], [-8.85, 0.55, 30.52], [-10.09, 4.88, 28.95], [-9.26, 3.21, 28.99], [-9.65, 2.16, 27.45], [-8.82, 0.59, 27.56], [-2.2, 0.7, 44.05], [-2.04, 4.57, 44.31], [-2.5, 3.56, 42.83], [-1.65, 1.91, 42.78], [-2.11, 0.9, 41.22], [-2.05, 4.54, 41.25], [-2.5, 3.56, 39.71], [-1.66, 1.89, 39.7], [-2.11, 0.91, 38.17], [-2.05, 4.55, 38.17], [-2.5, 3.56, 36.63], [-1.66, 1.89, 36.63], [-2.11, 0.91, 35.1], [-2.05, 4.55, 35.1], [-2.5, 3.56, 33.56], [-1.66, 1.89, 33.56], [-2.11, 0.9, 32.02], [-2.05, 4.54, 32.03], [-2.5, 3.56, 30.48], [-1.66, 1.89, 30.48], [-2.1, 0.91, 28.91], [-2.06, 4.54, 28.95], [-2.53, 3.54, 27.39], [-1.65, 1.88, 27.34]], "relaxed_positions_A": [[-2.29, 3.11, 6.89], [-3.95, 0.85, 7.16], [-0.89, 4.48, 7.47], [-3.37, 2.27, 7.85], [-4.64, 3.26, 8.43], [-2.04, 5.15, 8.84], [-2.68, 2.03, 9.52], [-1.72, 0.67, 10.17], [-4.19, 3.04, 10.66], [-0.33, 1.28, 10.94], [-3.45, 4.9, 11.1], [-0.74, 3.85, 11.93], [-3.01, 2.14, 12.18], [-4.08, 0.38, 12.39], [-1.66, 2.86, 12.96], [-0.61, 1.56, 13.65], [-2.16, 3.76, 14.23], [-4.54, 5.25, 14.4], [-4.84, 1.02, 15.2], [-3.36, 4.24, 15.71], [-4.05, 2.35, 15.88], [-1.34, 0.57, 16.13], [-4.69, 5.25, 16.97], [-1.98, 3.48, 17.22], [-2.67, 1.58, 17.39], [-1.19, 4.8, 17.9], [-1.49, 0.57, 18.7], [-3.87, 2.06, 18.88], [-5.42, 4.26, 19.46], [-4.37, 2.97, 20.15], [-1.17, 0.13, 20.71], [-3.02, 3.66, 20.96], [-0.38, 1.91, 21.12], [-2.74, 1.03, 21.85], [-0.97, 4.69, 22.46], [-1.79, 2.74, 22.29], [-3.9, 0.42, 22.96], [-3.77, 4.91, 24.11], [-4.85, 1.7, 23.66], [-2.06, 4.57, 26.09], [-2.27, 0.82, 25.7], [-0.67, 3.52, 24.89], [-2.2, 2.13, 24.64], [-3.91, 0.6, 26.27], [-7.21, 3.11, 6.89], [-8.87, 0.85, 7.16], [-5.82, 4.48, 7.47], [-8.3, 2.27, 7.85], [-9.57, 3.26, 8.43], [-6.97, 5.15, 8.84], [-7.61, 2.03, 9.52], [-6.64, 0.67, 10.17], [-9.11, 3.04, 10.66], [-5.25, 1.28, 10.94], [-8.37, 4.9, 11.1], [-5.66, 3.85, 11.93], [-7.93, 2.14, 12.18], [-9.0, 0.38, 12.39], [-6.58, 2.86, 12.96], [-5.53, 1.56, 13.65], [-7.08, 3.76, 14.23], [-9.46, 5.25, 14.4], [-9.76, 1.02, 15.2], [-8.28, 4.24, 15.71], [-8.97, 2.35, 15.88], [-6.27, 0.57, 16.13], [-9.61, 5.25, 16.97], [-6.9, 3.48, 17.22], [-7.59, 1.58, 17.39], [-6.12, 4.8, 17.9], [-6.41, 0.57, 18.7], [-8.8, 2.06, 18.88], [-10.35, 4.26, 19.46], [-9.3, 2.97, 20.15], [-6.09, 0.13, 20.71], [-8.0, 3.68, 20.97], [-5.39, 1.96, 21.06], [-7.57, 1.04, 22.26], [-5.73, 4.6, 22.18], [-6.4, 2.74, 22.63], [-8.96, 0.63, 23.12], [-9.22, 5.03, 24.53], [-9.73, 2.03, 23.66], [-6.69, 3.67, 24.75], [-7.82, 4.42, 25.71], [-5.13, 2.31, 25.52], [-6.64, 1.1, 25.94], [-9.07, 3.1, 26.19], [-4.85, 2.03, 44.08], [-3.91, 0.58, 44.34], [-5.15, 4.89, 42.86], [-4.3, 3.24, 42.81], [-4.76, 2.23, 41.25], [-3.92, 0.56, 41.27], [-5.15, 4.89, 39.74], [-4.31, 3.22, 39.73], [-4.76, 2.23, 38.2], [-3.91, 0.56, 38.2], [-5.15, 4.89, 36.66], [-4.31, 3.22, 36.66], [-4.76, 2.23, 35.13], [-3.91, 0.56, 35.13], [-5.15, 4.89, 33.59], [-4.31, 3.22, 33.59], [-4.75, 2.24, 32.05], [-3.91, 0.57, 32.06], [-5.14, 4.9, 30.53], [-4.3, 3.23, 30.51], [-4.73, 2.28, 28.93], [-3.91, 0.59, 28.99], [-5.17, 4.85, 27.53], [-4.31, 3.27, 27.4], [-7.51, 3.36, 44.08], [-6.56, 1.91, 44.34], [-7.02, 0.91, 42.86], [-6.96, 4.57, 42.81], [-7.42, 3.56, 41.25], [-6.57, 1.89, 41.27], [-7.02, 0.91, 39.74], [-6.96, 4.55, 39.73], [-7.41, 3.56, 38.2], [-6.57, 1.89, 38.2], [-7.02, 0.9, 36.66], [-6.96, 4.54, 36.66], [-7.41, 3.56, 35.13], [-6.57, 1.89, 35.13], [-7.02, 0.9, 33.59], [-6.96, 4.54, 33.59], [-7.41, 3.56, 32.06], [-6.57, 1.89, 32.05], [-7.02, 0.9, 30.52], [-6.96, 4.54, 30.52], [-7.44, 3.53, 29.0], [-6.54, 1.91, 28.98], [-7.06, 0.87, 27.54], [-6.99, 4.53, 27.51], [-10.17, 4.68, 44.08], [-9.22, 3.24, 44.34], [-9.68, 2.23, 42.86], [-8.83, 0.59, 42.81], [-10.07, 4.88, 41.25], [-9.23, 3.22, 41.27], [-9.68, 2.23, 39.74], [-8.84, 0.57, 39.73], [-10.07, 4.89, 38.2], [-9.23, 3.22, 38.2], [-9.68, 2.23, 36.66], [-8.84, 0.56, 36.66], [-10.07, 4.89, 35.13], [-9.23, 3.22, 35.13], [-9.68, 2.23, 33.59], [-8.84, 0.56, 33.59], [-10.07, 4.88, 32.06], [-9.23, 3.21, 32.06], [-9.68, 2.22, 30.53], [-8.84, 0.55, 30.54], [-10.07, 4.88, 28.98], [-9.25, 3.21, 29.0], [-9.62, 2.17, 27.48], [-8.81, 0.58, 27.57], [-2.19, 0.7, 44.08], [-2.03, 4.57, 44.34], [-2.49, 3.56, 42.86], [-1.64, 1.91, 42.81], [-2.1, 0.9, 41.25], [-2.04, 4.54, 41.27], [-2.49, 3.56, 39.74], [-1.65, 1.89, 39.73], [-2.1, 0.9, 38.2], [-2.04, 4.54, 38.2], [-2.49, 3.56, 36.66], [-1.65, 1.89, 36.66], [-2.1, 0.9, 35.13], [-2.04, 4.54, 35.13], [-2.49, 3.56, 33.59], [-1.65, 1.89, 33.59], [-2.1, 0.9, 32.05], [-2.04, 4.54, 32.05], [-2.49, 3.56, 30.51], [-1.65, 1.89, 30.5], [-2.09, 0.9, 28.95], [-2.04, 4.53, 28.96], [-2.52, 3.57, 27.41], [-1.64, 1.89, 27.34]], "largest_force_eV_per_A": 0.025}, "notes_on_the_results": {"warnings": ["The interface has rearranged, moving an atom of O in Mg₂V₂O₇ by 3.2 Å. The work includes that, and another search could end elsewhere."]}, "run_times": ["structure search with the learned potential PET-MAD and D3 (184 atoms): 639 s on 16 vCPUs (AMD EPYC).", "r²SCAN+rVV10 potentials and edges of a bulk crystal in our DFT code, 2 runs (2 to 22 atoms): 6 to 8 s each on 16 vCPUs (AMD EPYC, Intel Xeon).", "HSE06 band edges of a bulk crystal in our DFT code, 2 runs (2 to 22 atoms): 8 to 21 s each on 16 vCPUs (Intel Xeon).", "r²SCAN+rVV10 relaxation of a slab in our DFT code, 3 runs (88 to 184 atoms): 54 to 511 s each on 16 vCPUs (AMD EPYC).", "r²SCAN+rVV10 single point of a slab in our DFT code, 3 runs (88 to 184 atoms): 18 to 117 s each on 16 vCPUs (AMD EPYC, Intel Xeon)."]}